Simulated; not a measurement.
{"formula": "Sm3Os2O10", "space_group": "P-1", "property": "orbital make-up of the electronic states", "method": {"name": "r²SCAN, with Löwdin's projections of the states", "program": "our DFT code", "known_error": "In our tests on 61 crystals, our DFT code and VASP agreed within 0.05 eV on a centre and 1 point on a share nine times in ten, but another choice of orbitals often changes a share by 10 to 60% of itself, and typically moves a centre by 0.1 eV, or by 0.3 for an early metal's d and 0.7 for a metal's p."}, "notes": ["Our DFT code projects the states on free atoms' orbitals, made orthogonal by Löwdin's method, and our own script averages over energy, so counts and shares are approximate.", "A shell's centre is the mean energy of the middle 80% of its filled states, over all its element's atoms, and its marks are the means around their 10% and 90% points. Its count includes its share of the bonds, so a formally empty shell has one too.", "What a shell has below the lowest energy that is counted, as in the 2s bands of N, O and F, is left out, so its count can be short.", "Energies are from the Fermi level, and states are counted down to −12 eV. A shell may have gaps between its marks, so its centre is a mean and needn't be a level. Weight in a distant band can pull a mark far out, and the centre too.", "Densities of states are of both spins, and are converged to about 5%, except beside narrow peaks and in dips. Those at the Fermi level are averaged over about 0.1 eV, so beside a steep edge they take in its tail.", "The rest of the states lies in shells that aren't named, such as most elements' outer s, or in no orbital, as between the atoms. Most metals' empty p shells aren't projected on, so their neighbours' counts and shares take in part of that weight.", "The d shell of Sm is wide enough to take in part of the neighbours' states, so its weight in the filled states and at the Fermi level can be too high.", "These states are calculated without spin–orbit coupling, which would split Os 5d.", "The remaining notes are on the crystal's structure and ground state.", "Sm is calculated as trivalent, with its 4f electrons held in the core, so their moment and levels are left out. Its PAW file is pslibrary's, regenerated with an added f projector that was set by agreement with VASP.", "Without a U, r²SCAN can turn an insulating oxide or halide with moments into a metal.", "The ground state's values with spin–orbit coupling are our DFT code's without it, plus the changes that VASP finds in r²SCAN, since our DFT code can't add it with our PAW files that hold 4f electrons in the core.", "The magnetic orders were compared without spin–orbit coupling, which is strong on Os, and can change which is lowest.", "r²SCAN can give a metal moments that are too large, or that the real one lacks, and can choose the wrong order."], "caution": "The crystal's structure or ground state is in some doubt; see the notes after the results.", "structure": {"cell": {"a": 5.406, "b": 5.427, "c": 7.019, "alpha": 72.38, "beta": 71.71, "gamma": 89.49}, "sites": [["Sm", "1a", 0, 0, 0], ["Sm", "2i", 0.258, 0.7497, 0.5132], ["Os", "2i", 0.3636, 0.3677, 0.1746], ["O", "2i", 0.0837, 0.5748, 0.1914], ["O", "2i", 0.1063, 0.0699, 0.2841], ["O", "2i", 0.3116, 0.3454, 0.4668], ["O", "2i", 0.3801, 0.8691, 0.7733], ["O", "2i", 0.385, 0.3209, 0.9032]], "relaxed_in": "r²SCAN", "starting_structure": "a guess, made by putting other elements into another crystal's structure, and relaxing or resizing it with learned potentials"}, "values": {"filled_shells": {"Sm 5d": {"electrons_per_atom": 1.1, "centre_eV": -4.19, "lower_mark_eV": -6.9, "upper_mark_eV": -1.9}, "Os 5d": {"electrons_per_atom": 5.2, "centre_eV": -5.56, "lower_mark_eV": -7.5, "upper_mark_eV": -0.8}, "O 2p": {"electrons_per_atom": 4.8, "centre_eV": -3.76, "lower_mark_eV": -6.7, "upper_mark_eV": -1.9}}, "states_at_the_fermi_level_per_eV_per_atom": 0.21, "mean_states_per_eV_per_atom_in_ranges_from_the_fermi_level": {"−1.5 to 0 eV": 0.17, "−0.3 to 0 eV": 0.22, "0 to 0.3 eV": 0.22, "0 to 1.5 eV": 0.22}, "shares_at_the_fermi_level_percent": {"Os 5d": 47, "O 2p": 46, "Sm 5d": 5, "the rest": 2}, "states_at_the_fermi_level_per_eV_per_atom_of_its_element": {"Sm 5d": 0.048, "Os 5d": 0.74, "O 2p": 0.14}}, "ground_state": {"method": "r²SCAN", "program": "our DFT code", "energy_above_hull_meV_per_atom": 3, "magnetic_order_without_4f_moments": "antiferromagnetic", "kind_of_order_is_decided_in_this_method": false}, "notes_on_the_results": {"notes": ["Within 1.5 eV of the Fermi level the density of states, per eV and atom and averaged over about 0.1 eV, is highest (0.62) at +1.00 eV. It stays above half of that from +0.78 to +1.18 eV. Unaveraged, it is under 0.002, as in a gap or a very light band, from about −1.33 to −0.73 eV.", "The remaining notes are on the crystal's structure and ground state.", "The crystal's relaxation began in space group C2/m with 15 atoms in the primitive cell, and didn't keep that symmetry.", "The magnetic order is undecided, since the lowest states are too close to rank with confidence.", "The pattern of the opposed spins is in doubt, since the order that was lowest in rougher runs seems to lack a change of structure by which the ground state gained.", "Against the structure on which the magnetic orders were first compared, the lowest one's relaxation strains the crystal by up to 2.4% and shifts atoms by up to 0.34 Å."]}, "run_times": {"this_property": ["Our DFT code, r²SCAN single point with density of states (30 atoms, 140 k-points, 910-point k-mesh for the density of states, spin-polarised): 4.5 min on 16 vCPUs (AMD EPYC)."]}}